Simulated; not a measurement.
{"formula": "Gd3AgSnS7", "space_group": "P6_3", "property": "Bader charges", "method": {"name": "r²SCAN, with Bader's analysis of the density", "program": "our DFT code", "known_error": "In our tests on over 100 crystals, our DFT code's and VASP's mean charges of an element differed by 0.01 e in the median, and by about 0.3 e at most, in perchlorates, where our DFT code's match a calculation with all the electrons."}, "notes": ["Sites are numbered by element in the order of the structure's list, and are given only where an element's atoms differ by 0.05 e or more.", "A Bader charge is not an oxidation state: in a salt it's usually smaller, and in an alloy it also counts how the atoms share the space.", "Our own script averages the atoms' charges, and gives any maximum of the density on a bond between two like atoms of a non-metal or metalloid to those atoms.", "The values leave out spin–orbit coupling.", "The remaining notes are on the crystal's structure and ground state.", "The gap in r²SCAN is typically 20 to 30% too narrow, by our tests.", "r²SCAN can choose the wrong magnetic order, or give one to a crystal that really has none."], "caution": "The crystal's structure or ground state is in some doubt; see the notes after the results.", "values": {"mean_charges_e": {"Ag": 0.28, "Gd": 1.97, "Sn": 1.62, "S": -1.11}, "charges_of_unlike_sites_e": {"S1": -1.07, "S2": -1.07, "S3": -1.17}, "mean_basin_volumes_Å3": {"Ag": 17.8, "Gd": 16.9, "Sn": 16.1, "S": 25.7}}, "structure": {"cell": {"a": 9.908, "c": 6.229}, "sites": [["Ag", "2a", 0, 0, 0], ["Gd", "6c", 0.1495, 0.3623, 0.2059], ["Sn", "2b", "1/3", "2/3", 0.7707], ["S", "2b", "1/3", "2/3", 0.3883], ["S", "6c", 0.086, 0.5653, 0.9501], ["S", "6c", 0.1198, 0.2728, 0.6303]], "relaxed_in": "r²SCAN", "starting_structure": "a guess, made by putting other elements into another crystal's structure, and relaxing or resizing it with learned potentials"}, "ground_state": {"method": "r²SCAN", "program": "our DFT code", "energy_above_hull_meV_per_atom": 17, "magnetic_order": "ferrimagnetic", "kind_of_order_is_decided_in_this_method": false}, "notes_on_the_results": {"notes": ["The remaining notes are on the crystal's structure and ground state.", "The magnetic order is undecided, since the lowest states are too close to rank with confidence."]}, "run_times": {"this_property": ["Our DFT code, r²SCAN single point with Bader charges (24 atoms, 96 k-points, spin-polarised): 6.9 min on 16 vCPUs (Intel Xeon)."]}}